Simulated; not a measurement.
{"material": "amorphous Ge₃₂Ga₁₀Se₃₇.₇Te₂₀.₃", "family": "chalcogenide glasses", "design": {"Ge": 32, "As": 0, "Sb": 0, "Si": 0, "Ga": 10, "chalcogens": {"Se": 65, "Te": 35}}, "nominal_atomic_percent": {"Ge": 32, "Ga": 10, "Se": 37.7, "Te": 20.3}, "method": "One small cell of this glass, which a learned potential quenched from the melt. r²SCAN-D3 in the DFT code relaxed the atoms without spin, in a cell whose volume the potential had set, and HSE06 was run on the result. A gap lies between a cell's highest filled and lowest empty levels at Γ. The gap without tail states leaves about four orbitals per hundred atoms out of each band. The formation energy is from the elements' crystals, with no correction. The quench is many orders of magnitude faster than any real melt's, and the glass has no hydrogen or pores, so a deposited film may be denser or lighter. This composition may crystallise or unmix when it is really melted. In tests r²SCAN-D3 lowered the potential's resting cells by 20 to 75 meV/atom, so the potential's structures are approximate.", "check_against_measurements": "None of these values has been checked against measurements.", "atoms_in_the_cell": {"Ga": 8, "Ge": 25, "Se": 30, "Te": 16}, "shows_crystalline_order": false, "formation_energy_ev_per_atom": -0.187, "r2scan_gap_ev": 0.722, "r2scan_gap_without_tail_states_ev": 1.314, "hse06_gap_ev": 1.072, "hse06_gap_without_tail_states_ev": 1.743, "relaxation": {"converged": true, "steps": 22, "energy_change_ev": -2.503, "largest_force_left_ev_per_angstrom": 0.029}, "structure_from_the_learned_potential": {"cubic_cell_side_angstrom": 13.25, "positions_angstrom": {"Ga": [[4.473, 7.665, 3.174], [8.441, 10.196, 13.07], [12.835, 7.241, 7.739], [1.74, 11.059, 11.463], [2.879, 11.264, 4.291], [1.331, 9.196, 1.766], [4.379, 9.868, 9.265], [9.235, 11.946, 2.269]], "Ge": [[11.788, 9.59, 12.241], [12.621, 5.309, 4.565], [11.058, 3.674, 1.851], [11.087, 5.648, 11.963], [4.878, 9.184, 13.098], [9.419, 2.434, 11.765], [5.642, 11.738, 2.268], [5.335, 2.416, 13.229], [9.621, 6.625, 5.86], [10.479, 0.328, 6.791], [10.146, 10.164, 8.352], [7.177, 11.813, 5.829], [0.155, 2.248, 6.445], [3.026, 3.219, 10.727], [1.991, 2.583, 0.835], [3.633, 5.742, 0.255], [4.298, 1.167, 5.223], [11.656, 11.837, 0.045], [3.652, 6.368, 8.479], [7.788, 12.845, 9.014], [6.377, 6.016, 5.943], [7.689, 5.252, 13.047], [2.77, 3.925, 7.529], [6.407, 2.87, 9.45], [0.263, 9.338, 10.447]], "Se": [[4.164, 2.09, 8.57], [12.985, 13.207, 6.521], [4.913, 9.918, 4.047], [10.542, 6.549, 8.032], [9.367, 12.55, 12.999], [7.399, 0.793, 6.996], [1.585, 4.581, 12.566], [5.279, 4.213, 11.478], [6.065, 5.891, 8.29], [3.263, 1.255, 12.225], [4.082, 3.706, 1.766], [3.371, 11.886, 9.966], [11.526, 3.37, 5.468], [12.65, 8.239, 0.715], [8.933, 4.802, 10.879], [6.784, 0.753, 10.813], [4.505, 5.718, 4.623], [7.454, 13.112, 3.439], [2.86, 10.516, 0.424], [0.998, 6.243, 6.037], [11.696, 3.269, 12.661], [10.212, 12.61, 9.235], [6.264, 10.957, 12.427], [0.089, 4.593, 2.44], [2.331, 7.051, 2.285], [2.227, 2.82, 5.277], [0.875, 10.11, 3.921], [9.642, 8.848, 11.508], [8.707, 9.644, 2.092], [5.984, 7.614, 1.302]], "Te": [[7.622, 8.24, 5.479], [11.796, 12.265, 2.588], [11.289, 7.515, 4.105], [0.488, 3.26, 8.81], [3.357, 8.667, 7.2], [0.163, 13.117, 11.935], [0.645, 6.786, 10.127], [4.315, 7.843, 10.968], [3.225, 12.384, 6.59], [12.958, 9.925, 7.899], [6.925, 10.393, 8.653], [8.058, 2.793, 0.911], [9.869, 11.099, 5.751], [8.319, 4.411, 5.336], [9.912, 6.138, 1.19], [3.444, 0.117, 2.792]]}}, "structure_relaxed_by_dft": {"cubic_cell_side_angstrom": 13.25, "positions_angstrom": {"Ga": [[4.393, 7.707, 3.238], [8.725, 10.2, 13.206], [12.846, 7.327, 7.78], [1.972, 11.044, 11.348], [2.868, 11.425, 4.209], [1.262, 9.06, 1.836], [4.643, 9.955, 9.33], [9.587, 12.021, 2.231]], "Ge": [[11.967, 9.562, 12.257], [12.41, 5.195, 4.493], [10.861, 3.637, 1.696], [11.082, 5.233, 11.64], [4.888, 9.132, 13.177], [9.226, 2.171, 11.645], [5.828, 11.74, 2.359], [5.213, 2.83, 13.186], [9.528, 6.544, 6.258], [10.438, 0.265, 6.46], [10.336, 10.361, 8.452], [7.217, 11.294, 6.076], [13.196, 2.268, 6.356], [2.675, 3.03, 11.002], [2.008, 2.569, 1.215], [3.28, 5.918, 0.312], [4.77, 1.088, 6.076], [11.881, 11.948, 13.135], [3.143, 6.397, 7.319], [7.787, 13.009, 8.958], [6.299, 6.03, 6.353], [7.686, 5.159, 12.731], [2.558, 3.834, 7.409], [6.274, 3.092, 9.276], [0.487, 9.321, 10.473]], "Se": [[4.05, 2.102, 8.288], [12.887, 13.218, 6.245], [4.946, 9.997, 3.946], [10.611, 6.699, 8.343], [9.508, 12.524, 12.889], [7.259, 0.639, 6.77], [1.406, 4.332, 12.744], [5.004, 4.257, 11.258], [5.377, 5.981, 8.507], [3.522, 1.23, 12.654], [4.177, 3.986, 1.783], [3.852, 11.947, 10.288], [11.255, 3.297, 5.388], [12.728, 8.036, 0.644], [8.831, 4.503, 10.583], [6.644, 0.905, 10.625], [4.384, 5.876, 4.933], [7.617, 13.003, 3.242], [2.841, 10.354, 0.454], [0.743, 6.454, 5.823], [11.538, 2.906, 12.64], [10.222, 12.983, 9.058], [6.307, 11.119, 0.009], [13.165, 4.536, 2.372], [2.248, 6.935, 2.487], [2.019, 2.795, 5.282], [0.921, 10.149, 3.919], [9.781, 9.006, 11.425], [9.237, 9.673, 2.178], [5.887, 7.512, 1.375]], "Te": [[7.547, 8.181, 5.761], [12.022, 12.877, 2.306], [10.732, 7.08, 4.07], [0.323, 3.294, 8.705], [3.397, 9.289, 7.133], [0.365, 13.124, 11.6], [1.088, 6.823, 9.906], [5.144, 7.958, 10.946], [3.135, 12.212, 6.71], [13.085, 10.035, 8.006], [7.244, 10.468, 8.775], [7.664, 2.592, 0.753], [9.957, 10.934, 5.704], [8.16, 4.281, 6.144], [9.886, 6.056, 0.741], [3.853, 0.109, 2.722]]}}, "run_times": ["a learned potential's quench at 0.5 K/ps in LAMMPS, 4 melts to a run, 4 runs (399 to 400 atoms): 7,864 to 8,768 s each on 4 vCPUs (AMD EPYC).", "a learned potential's quench of 6 small cells in LAMMPS (79 atoms): 246 s on 4 vCPUs (AMD EPYC).", "r²SCAN-D3 relaxation, 6 runs (79 to 82 atoms): 120 to 366 s each on 16 vCPUs (AMD EPYC, Intel Xeon).", "r²SCAN-D3 single point, 6 runs (79 to 82 atoms): 9 to 21 s each on 16 vCPUs (AMD EPYC, Intel Xeon).", "HSE06 single point, 6 runs (79 to 82 atoms): 29 to 47 s each on 16 vCPUs (AMD EPYC, Intel Xeon)."]}